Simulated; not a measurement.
{"property": "ideal shear strength", "host": "InSb", "host_structure": "zinc-blende", "load": "shear on (1 1 1) along [-1 -1 2]", "series": ["Ideal strengths of zinc-blende InSb", "The ideal strength of zinc-blende crystals in shear on (1 1 1) along [-1 -1 2]"], "definition": "The crystal's (1 1 1) planes, whose normal is z, are sheared evenly towards [-1 -1 2], which is x, with its atoms and the other five stresses relaxed. The ideal strength is the first peak of the true stress against the engineering strain, along a path that keeps the cell's periodicity and the symmetry that the load leaves. It is an upper bound for a crystal with no defects, and real ones usually fail far below it.", "method": "r²SCAN, PBEsol and RPBE each relaxed the crystal and followed its own path, in VASP 6.6.1 (a patched build), in a cell of 2 atoms with 4,096 k-points and Gaussian smearing of 0.1 eV. All values are from plane waves to 600 eV and the PAW datasets In_d_GW and Sb_d_GW. Stresses were corrected for the basis's Pulay stress. An optimiser of ours relaxed whatever the load's symmetry leaves free, until what was left should change the stress by about 1% or 0.02 GPa, though a point, even the peak, can be some 6% high where the crystal is about to give way. The highest point was then nudged, within that symmetry, and relaxed again more tightly. A fall of under 2% or 0.03 GPa isn't counted as a peak. The peak is the highest calculated point, so its strain can be off by half a step, and its stress can be about 2% low. HSE06 is a single point at r²SCAN's peak, on 108 k-points. Its stress is the slope of its energy along that path, with r²SCAN's change to the finer mesh added, so it only estimates its own peak. The runs had no spin, and at the highest stress a start from parallel moments found no lower state. r²SCAN's path was tested near its highest stress, and further back if it was unstable there. The test took the phonons by finite displacements (Phonopy), at the 16 wavevectors of a supercell of 32 atoms with 32 k-points, and long waves in every direction from the elastic constants under that stress. It misses instabilities at other wavevectors, and any that has healed by that strain. Wavevectors are in the conventional cell's reciprocal vectors. Gaps are those on the k-mesh. There is no spin–orbit coupling, zero-point motion or temperature.", "known_errors": "On the cases calculated so far, the main method missed its check against published measurements, most of them taken from abstracts or at second hand: a crystal's lowest limit in shear differed from the stress at an indenter's first pop-in by 38% (1.9 GPa) at the median of 22 crystals, and was the higher in 12, and the order was right in 83% of the pairs whose measurements differ by over 30%. In a sample of cases, a finer k-mesh with less smearing moved most peaks by under 1%, but several metals' by up to 7%. Where a curve pauses, the mesh can also decide whether that pause counts as the first peak, and so change the value severalfold. Single points in a second code, our DFT code, on the same structures gave most peak stresses within 2%, and all over 1 GPa within 6%. Where PBEsol's peak was estimated in the same way as HSE06's, as a test, it missed that functional's own by 1% at the median, but by over 10% in a few cases.", "peak_stress_GPa": {"r2SCAN": 4.81, "PBEsol": 4.01, "RPBE": 3.74, "HSE06": 5.19}, "agreement": "The methods span 1.45 GPa, or 33% of their mean size.", "strain_at_the_peak_percent": {"r2SCAN": 28.0, "PBEsol": 26.7, "RPBE": 28.0}, "how_the_path_ends": {"r2SCAN, PBEsol and RPBE": "The stress passes through a smooth peak."}, "earlier_instability": "In r²SCAN no tested phonon or long wave is clearly unstable at a strain of 28.0%, where the stress is 100% of its highest.", "peak_stress_over_modulus_under_this_load_r2SCAN": 0.269, "unstrained_crystal": {"space_group": "F-43m (216)", "conventional_cell_to_which_the_indices_refer": {"r2SCAN": {"a_ang": 6.558}, "PBEsol": {"a_ang": 6.518}, "RPBE": {"a_ang": 6.716}}, "modulus_under_this_load_from_the_elastic_constants_r2SCAN_GPa": 17.9, "the_same_from_a_parabola_through_the_path's_first_three_points_r2SCAN_GPa": 17.7, "structure_r2SCAN": {"cell_ang": [[1.339, -2.319, 3.786], [1.339, 2.319, 3.786], [-2.677, 0.0, 3.786]], "atoms_ang": ["In 0.000 0.000 0.000", "Sb 0.000 0.000 2.840"]}}, "path_r2SCAN": {"columns": ["strain_percent", "stress_GPa", "energy_meV_per_atom", "volume_change_percent", "strain_along_z_percent", "the_In–Sb_bond_that_stretches_most_ang", "gap_eV"], "rows": ["0.0 | 0.0 | 0.0 | 0.0 | 0.0 | 2.84 | 0.0", "1.4 | 0.25 | 0.4 | 0.0 | 0.0 | 2.84 | 0.0", "3.5 | 0.66 | 2.5 | 0.0 | 0.0 | 2.842 | 0.0", "7.0 | 1.38 | 10.3 | -0.1 | 0.1 | 2.846 | 0.0", "10.5 | 2.13 | 23.7 | -0.2 | 0.3 | 2.853 | 0.08", "14.0 | 2.86 | 43.0 | -0.3 | 0.5 | 2.865 | 0.0", "17.5 | 3.56 | 67.9 | -0.4 | 0.9 | 2.881 | 0.0", "21.0 | 4.11 | 97.6 | -0.5 | 1.2 | 2.902 | 0.0", "24.5 | 4.59 | 131.6 | -0.7 | 1.6 | 2.927 | 0.0", "28.0 | 4.81 | 168.5 | -1.0 | 1.9 | 2.958 | 0.0", "31.5 | 4.78 | 206.0 | -1.3 | 2.0 | 2.994 | 0.0", "35.0 | 4.24 | 241.6 | -1.9 | 1.5 | 3.024 | 0.0"]}, "tests_of_stability_r2SCAN": {"columns": ["strain_percent", "lowest_phonon", "stiffness_of_the_softest_long_wave_GPa"], "rows": ["28.0 | 0.64 THz at q = (0.5, 0.5, 0) | 1.6"]}, "path_PBEsol_strain_percent_and_stress_GPa": "0.0 0.0; 1.4 0.24; 3.5 0.61; 7.0 1.27; 10.5 1.94; 14.0 2.59; 17.5 3.14; 21.0 3.64; 24.5 3.96; 26.7 4.01; 28.0 4.0; 29.8 3.9; 31.5 3.6", "path_RPBE_strain_percent_and_stress_GPa": "0.0 0.0; 1.4 0.23; 3.5 0.56; 7.0 1.16; 10.5 1.77; 14.0 2.35; 17.5 2.85; 21.0 3.3; 24.5 3.66; 28.0 3.74; 31.5 3.65", "at_the_highest_stress_r2SCAN": {"space_group": "Cm (8)", "stresses_xx_yy_zz_yz_xz_xy_GPa_tension_positive": [0.0, 0.0, -0.01, 0.0, 4.81, 0.0], "bonds_in_the_cell_with_their_lengths_unstrained_and_here_ang": ["1 In–Sb: 2.84 to 2.96", "2 In–Sb: 2.84 to 2.88", "1 In–Sb: 2.84 to 2.80"], "structure": {"cell_ang": [[2.387, -2.274, 3.858], [2.387, 2.274, 3.858], [-1.593, 0.0, 3.858]], "atoms_ang": ["In -0.098 0.000 0.053", "Sb 0.893 0.000 2.840"]}}, "gaps_there_on_HSE06's_mesh_eV": {"HSE06": 0.0, "r2SCAN": 0.0}, "run_times": ["r²SCAN relaxation of the crystal, in VASP (2 atoms): 274 s on 16 vCPUs (AMD EPYC).", "r²SCAN relaxations along the path, in VASP, 6 runs (2 atoms): 981 to 1,716 s each on 16 vCPUs (AMD EPYC).", "r²SCAN single point at the peak, and a trial of moments, in VASP (2 atoms): 1,364 s on 16 vCPUs (AMD EPYC).", "HSE06 single point at the peak, in VASP (2 atoms): 1,145 s on 32 vCPUs (Intel Xeon).", "r²SCAN single point at the peak, in VASP (2 atoms): 38 s on 16 vCPUs (AMD EPYC).", "r²SCAN phonons and stiffness of the unstrained crystal, in VASP (32 atoms): 2,986 s on 32 vCPUs (AMD EPYC).", "r²SCAN phonons and stiffness of the strained crystal, in VASP (32 atoms): 20,378 s on 32 vCPUs (AMD EPYC).", "PBEsol relaxation of the crystal, in VASP (2 atoms): 51 s on 16 vCPUs (AMD EPYC).", "PBEsol relaxations along the path, in VASP, 3 runs (2 atoms): 924 to 1,432 s each on 16 vCPUs (AMD EPYC).", "RPBE relaxation of the crystal, in VASP (2 atoms): 75 s on 16 vCPUs (AMD EPYC).", "RPBE relaxations along the path, in VASP, 2 runs (2 atoms): 708 to 1,257 s each on 16 vCPUs (AMD EPYC, Intel Xeon)."]}